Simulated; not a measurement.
{"formula": "Y5Al2Ge", "space_group": "I4/mcm", "property": "Bader charges", "method": {"name": "r²SCAN, with Bader's analysis of an all-electron density by linearised augmented plane waves (LAPW), on the structure that was relaxed by PAW", "program": "The DFT code, after a first analysis in the DFT code", "known_error": "LAPW is used since a first analysis by PAW showed a very flat density between the atoms. There a small change of the density can create, remove or multiply the electrons outside the atoms, and the DFT code warns that even a small error or strain can change an atom's charge by over 1 e. We give no figure for LAPW's own error, and these values are for one functional, one volume and one k-mesh, and for its default basis. A larger basis can still change or remove a faint maximum."}, "notes": ["Sites are numbered by element in the order of the structure's list, and are given only where an element's atoms differ by 0.05 e or more.", "A Bader charge is not an oxidation state: in a salt it's usually smaller, and in an alloy it also counts how the atoms share the space.", "Our own script averages the atoms' charges, and gives any maximum of the density on a bond between two like atoms of a non-metal or metalloid to those atoms.", "Electrons between the atoms, as in an electride, count as an atom's unless the density has a maximum there."], "caution": "The crystal's structure or ground state is in some doubt; see the notes after the results.", "values": {"mean_charges_e": {"Y": 1.32, "Al": -2.04, "Ge": -2.39}, "charges_of_unlike_sites_e": {"Y1": 1.43, "Y2": 1.29}, "mean_basin_volumes_Å3": {"Y": 19.9, "Al": 34.2, "Ge": 39.6}, "electrons_outside_the_atoms_per_formula_unit": 0.12}, "structure": {"cell": {"a": 7.855, "c": 13.543}, "sites": [["Y", "4c", 0, 0, 0], ["Y", "16l", 0.1678, 0.6678, 0.1494], ["Al", "8h", 0.3773, 0.8773, 0], ["Ge", "4a", 0, 0, 0.25]], "relaxed_in": "r²SCAN", "starting_structure": "a guess, made by putting other elements into a known structure and scaling its cell"}, "ground_state": {"method": "r²SCAN", "program": "dft", "energy_above_hull_meV_per_atom": 48, "magnetic_order": "ferromagnetic", "kind_of_order_is_decided_in_this_method": false}, "notes_on_the_results": {"notes": ["The density has maxima away from the nuclei, whose 0.12 electrons per formula unit belong to no atom.", "Those maxima are faint: on the way to a nearby nucleus the density falls by at most 0.4%. The charges of a formula unit's atoms add up to the electrons outside the atoms, and so depend on them too.", "No other run in this record confirms LAPW's figures.", "The LAPW run was spin-polarised, and its cell of 16 atoms ended with an absolute magnetisation of 1.24 μB, for the first analysis's 1.20. Its warning lost_moment compares with the moments that it began with.", "The remaining notes are on the crystal's structure and ground state.", "The magnetic order is undecided, since a rougher run with opposed spins, which are slight within the atomic spheres, ended near or below parallel spins and wasn't followed up. DFT often gives a metal weak moments that the real one lacks, so this one's may not be real."]}, "run_times": {"this_property": ["r²SCAN single point with Bader charges (16 atoms, 245 k-points, spin-polarised): 20 s on 16 vCPUs (AMD EPYC).", "r²SCAN all-electron LAPW single point with Bader charges (16 atoms, 245 k-points, spin-polarised): 23 min on 4 vCPUs (Intel Xeon).", "Together these used 97 vCPU-minutes."]}}